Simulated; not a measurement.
{"material": "I4/mmm ZrAl₃(101) on R3m BaTiO₃(11-20)", "family": "metals on semiconductors and insulators", "design": {"substrate": "BaTiO3 R3m", "film": "ZrAl3", "fit": 1}, "method": "One abrupt interface between two stoichiometric slabs in vacuum, at 0 K, with the film strained to the substrate. Indices are on the axes of each space group's standard setting. Each crystal was relaxed beforehand in r²SCAN+rVV10 in VASP. The learned potential PET-MAD ranked its faces and endings, and with D3 chose the arrangement, and but for magnetic metals and some other magnets set the film's thinning and inner displacements and each slab's far face, which DFT holds as they are. r²SCAN+rVV10 in our DFT code (PAW, 480 eV, dipole correction) relaxed up to 6 Å on each side of the interface, and the same atoms of each slab alone, for up to three pairs of endings. The values are those of the pair with the highest work of separation less the cost of its two cuts, which is the potential's less what the bare slabs gain in DFT. Band edges are those of the unstrained bulk crystals in HSE06, plus any spin–orbit shift from r²SCAN in VASP, lined up by the atoms' potentials in each slab's middle, and followed to the interface along any field there.", "check_against_measurements": {"summary": "The barriers were compared with published measurements on 249 pairs, whatever face was measured and with a pair's two barriers related by its measured gap, and were 0.45 eV off for electrons and 0.53 for holes (root mean square), with the largest misses on wide gaps. Their differences between two substrates under one metal beat predicting none, though for electrons only narrowly without the gaps of over 5 eV, but those between two metals on one substrate didn't: they were 0.44 eV off against 0.38, though 70% of those measured at 0.2 eV or more had the right sign. The works were compared with those of 62 pairs, mostly from liquid drops on ceramics or glass and then raised by 28% (the median by which the solid metals' calculated surface energies exceed their liquids' measured surface tensions), and were 0.76 J/m² too high on average, most of all on nitrides, SiC and diamond, and their differences were worse than predicting none (1.04 against 0.54 J/m²). The dipole is unchecked. Where two metals' barriers were calculated to differ by 0.65 eV or more, the measured difference was typically a third of that, so a ranking of metals is the calculation's, and may not hold in real contacts. The 25 electron barriers that were calculated at 0.6 eV or less, with 1.5 eV or more for holes, were 0.5 eV too low on average. About a fifth of the library was added after this comparison: most of its magnets, ordered alloys and semimetals, every crystal of over 24 atoms, and those with Pr, Nd or a noble gas. Eleven electron barriers with those metals, seven of them Cr's, were then 0.77 eV off, or 0.43 without Cr on BN, which was 2.2 eV too low. Three more were stopped unfinished.", "properties": {"electron barrier": {"bar": "missed, with an error in a change of substrate of 0.63 eV, against a bar of 0.40 and 1.31 for predicting no change", "least_change_taken_as_resolved": "0.65 eV"}, "hole barrier": {"bar": "missed, with an error in a change of substrate of 0.80 eV, against a bar of 0.40 and 1.71 for predicting no change", "least_change_taken_as_resolved": "0.8 eV"}}, "failed": {"a barrier's change between two metals on one substrate": "an error of 0.44 eV, against a bar of 0.40 and 0.38 for predicting no change", "work of separation": "an error in a change of 1.04 J/m², against a bar of 0.45 and 0.54 for predicting no change"}}, "known_limit": "Against measurements of liquid metals on crystals with a gap, this method's works of separation did worse than predicting no change. They are those of ideal, clean faces, and can be many times the measured ones, above all on diamond, SiC and nitrides.", "warnings": ["Nothing tests how far the two crystals would react in time, or whether this interface could be grown. Other faces, endings or oxygen contents can give very different values."], "caution": "Some of these results are doubtful; see the notes after them.", "substrate": {"formula": "BaTiO3", "space_group": "R3m", "lattice_lengths_A": [5.654, 5.654, 6.944], "face": "(11-20)", "cells_in_the_ending": 1, "outer_planes_before_relaxing": "O, BaTiO at 1.4 Å, O₂ at 2.8 Å (the cut goes through a plane of O₂, and leaves it partly filled, with O)", "on_the_relaxed_bare_face": "each element's outermost atom lies at a depth of 0.0 Å for O, 1.0 Å for Ba and 1.2 Å for Ti", "hse06_gap_eV": 3.67, "r2scan_rvv10_gap_without_spin_orbit_coupling_eV": 2.6, "spin_orbit_coupling_included": true, "bare_ionisation_energy_eV": 7.02, "bare_electron_affinity_eV": 3.35}, "film": {"formula": "ZrAl3", "space_group": "I4/mmm", "lattice_lengths_A": [3.994, 3.994, 17.179], "face": "(101)", "cells_in_the_ending": 1, "outer_planes_before_relaxing": "Al, Zr at 0.5 Å, Al at 1.0 Å, Zr at 1.4 Å", "on_the_relaxed_bare_face": "each element's outermost atom lies at a depth of 0.0 Å for Al and 0.3 Å for Zr", "note": "The lattice lengths are the unstrained crystal's, and the bare levels the strained film's.", "bare_work_function_eV": 4.21}, "fit": "2 cells of ZrAl₃(101) on 3 of BaTiO₃(11-20), with [010] along [1-10-1], in 68.0 Å² and 153 atoms; the film is strained by +0.2% and −3.7% in the plane and +1.2% along its normal", "values": {"electron_barrier_eV": 0.24, "hole_barrier_eV": 3.43, "work_of_separation_J_per_m2": 1.68, "shortest_distance_across_A": 1.81, "interface_dipole_eV": 0.62}, "standard_errors": {"electron_barrier_eV": 0.2, "hole_barrier_eV": 0.2, "interface_dipole_eV": 0.2}, "definitions": {"electron_barrier_eV": "The substrate's conduction edge less the Fermi level.", "hole_barrier_eV": "The Fermi level less the substrate's valence edge.", "work_of_separation_J_per_m2": "The energy to part the interface into two relaxed slabs, with the film still strained.", "shortest_distance_across_A": "The shortest distance between an atom of the substrate and one of the film.", "interface_dipole_eV": "How far joining raises the film's levels against the substrate's, from where a common vacuum level puts them.", "standard_errors": "Rough allowances for tied endings, a field in a slab, charge in r²SCAN's bands or a semimetal's gap on the k-mesh. They aren't statistical, and leave out the method's own error."}, "search": ["the learned potential PET-MAD, with D3's dispersion, relaxed 48 placings of 3 pairs of endings, and has a work of separation of 1.84 J/m² for this one", "BaTiO₃ ends, before relaxing and in one cell of its face, in O, BaTiO at 1.4 Å, O₂ at 2.8 Å (the cut goes through a plane of O₂, and leaves it partly filled, with O)", "ZrAl₃ ends, before relaxing and in one cell of its face, in Al, Zr at 0.5 Å, Al at 1.0 Å, Zr at 1.4 Å"], "other_endings": ["in the same DFT with ZrAl₃ ending in Al, Al at 0.5 Å, Al at 1.0 Å, Zr at 1.5 Å, which ranks 0.13 J/m² behind: electron barrier 0.23 eV, hole barrier 3.44 eV, dipole +1.14 eV and work of separation 1.50 J/m², with a bare work function of 4.72 eV for ZrAl₃ and Al–O nearest across (its joined cell's furthest atom, of O, moved 0.37 Å; less sure, for charge in r²SCAN's own bands)", "in the same DFT with ZrAl₃ ending in Al, Al at 0.5 Å, Zr at 1.0 Å, Al at 1.5 Å, which ranks 0.22 J/m² behind: electron barrier 0.22 eV, hole barrier 3.45 eV, dipole +0.58 eV and work of separation 1.39 J/m², with a bare work function of 4.15 eV for ZrAl₃ and Al–O nearest across (its joined cell's furthest atom, of O, moved 1.11 Å; less sure, for charge in r²SCAN's own bands)"], "bonding": "shortest distance across 1.81 Å (Al–O, the film's atom first); contacts within 1.17 times their covalent radii and 0.7 Å of both atoms' shortest: Al–O 5.9 per nm² at 1.81–1.98 Å, Zr–O 7.4 per nm² at 2.08–2.49 Å, Al–Ba 1.5 per nm² at 3.63 Å, Zr–Ba 1.5 per nm² at 3.80 Å", "structure": {"cell_A": [[4.002, 0.0, 0.0], [0.046, 16.993, 0.0], [0.0, 0.0, 44.8]], "symbols": "O Ba Ti O O O Ba Ti O O O Ba Ti O O O Ba Ti O O O Ba Ti O O O Ba Ti O O O Ba Ti O O O Ba Ti O O O Ba Ti O O O Ba Ti O O O Ba Ti O O O Ba Ti O O O Ba Ti O O O Ba Ti O O O Ba Ti O O O Ba Ti O O O Ba Ti O O O Ba Ti O O O Ba Ti O O O Ba Ti O O O Ba Ti O O Al Al Al Al Zr Al Zr Al Al Al Al Al Zr Al Zr Al Al Al Al Al Zr Al Zr Al Al Al Al Al Zr Al Zr Al Al Al Al Al Zr Al Zr Al Al Al Al Al Zr Al Zr Al", "substrate_atoms": 105, "positions_from_the_learned_potential_A": [[1.98, 4.23, 6.58], [4.0, 5.64, 7.61], [2.0, 3.03, 7.83], [3.96, 2.67, 7.75], [1.97, 4.16, 9.24], [1.96, 1.24, 9.09], [4.01, 2.82, 10.61], [2.06, 0.08, 10.55], [3.94, 5.61, 10.56], [1.96, 1.34, 11.97], [1.97, 4.17, 12.01], [4.01, 5.66, 13.4], [2.05, 2.89, 13.4], [3.94, 2.77, 13.4], [1.97, 4.17, 14.8], [1.96, 1.34, 14.83], [4.01, 2.83, 16.23], [2.04, 0.05, 16.23], [3.95, 5.6, 16.23], [1.96, 1.34, 17.63], [1.97, 4.17, 17.66], [4.01, 5.66, 19.06], [2.05, 2.89, 19.06], [3.94, 2.77, 19.06], [1.98, 4.2, 20.48], [1.98, 1.35, 20.59], [3.99, 2.77, 21.8], [2.02, 16.93, 21.9], [3.98, 5.62, 21.9], [1.95, 1.31, 23.51], [1.97, 4.16, 23.28], [3.99, 5.7, 24.6], [2.01, 2.88, 24.54], [3.89, 2.78, 24.95], [1.74, 4.08, 26.03], [1.99, 9.9, 6.58], [4.01, 11.31, 7.61], [2.02, 8.7, 7.83], [3.98, 8.33, 7.75], [1.99, 9.82, 9.24], [1.97, 6.91, 9.09], [4.02, 8.49, 10.61], [2.07, 5.74, 10.55], [3.96, 11.28, 10.56], [1.98, 7.0, 11.97], [1.98, 9.83, 12.01], [4.03, 11.33, 13.4], [2.06, 8.55, 13.4], [3.96, 8.44, 13.4], [1.98, 9.83, 14.8], [1.98, 7.0, 14.83], [4.02, 8.49, 16.23], [2.05, 5.72, 16.23], [3.96, 11.27, 16.23], [1.98, 7.0, 17.63], [1.98, 9.83, 17.66], [4.03, 11.33, 19.06], [2.06, 8.55, 19.06], [3.96, 8.44, 19.06], [2.0, 9.87, 20.49], [1.99, 7.04, 20.53], [4.01, 8.47, 21.88], [2.0, 5.7, 21.83], [4.02, 11.27, 21.89], [2.0, 7.01, 23.4], [2.03, 9.83, 23.33], [4.03, 11.17, 24.59], [1.94, 8.55, 24.72], [0.07, 8.43, 24.78], [2.05, 10.07, 26.18], [2.01, 15.56, 6.58], [4.03, 16.97, 7.61], [2.04, 14.36, 7.83], [3.99, 14.0, 7.75], [2.0, 15.49, 9.24], [1.99, 12.57, 9.09], [4.04, 14.15, 10.61], [2.09, 11.41, 10.55], [3.97, 16.94, 10.56], [1.99, 12.67, 11.97], [2.0, 15.5, 12.01], [4.04, 16.99, 13.4], [2.08, 14.22, 13.4], [3.97, 14.1, 13.4], [2.0, 15.5, 14.8], [1.99, 12.67, 14.83], [4.04, 14.16, 16.23], [2.07, 11.38, 16.23], [3.98, 16.93, 16.23], [1.99, 12.67, 17.63], [2.0, 15.5, 17.66], [4.04, 16.99, 19.06], [2.08, 14.22, 19.06], [3.97, 14.1, 19.06], [2.02, 15.53, 20.53], [2.01, 12.7, 20.53], [4.03, 14.11, 21.87], [2.02, 11.31, 21.82], [4.02, 16.93, 21.99], [2.03, 12.64, 23.37], [2.03, 15.48, 23.43], [4.04, 16.89, 24.81], [2.05, 14.02, 24.67], [0.05, 14.02, 24.91], [2.06, 15.06, 26.31], [2.14, 15.23, 38.22], [0.14, 13.44, 37.84], [2.13, 11.51, 37.25], [0.12, 9.6, 36.7], [2.12, 7.44, 36.28], [2.14, 14.01, 35.78], [0.13, 12.13, 35.24], [2.13, 10.01, 34.78], [0.12, 8.04, 34.33], [0.14, 14.5, 33.81], [2.13, 12.43, 33.28], [0.13, 10.46, 32.82], [2.12, 8.35, 32.27], [2.14, 14.92, 31.8], [0.13, 13.03, 31.37], [2.11, 10.91, 30.78], [0.12, 8.94, 30.27], [0.13, 15.34, 29.76], [2.12, 13.41, 29.33], [0.1, 11.37, 28.86], [2.11, 9.18, 28.19], [2.13, 15.99, 27.88], [0.1, 13.94, 27.15], [2.07, 11.76, 27.1], [0.12, 6.73, 38.22], [2.12, 4.94, 37.84], [0.11, 3.02, 37.25], [2.1, 1.1, 36.7], [0.14, 15.94, 36.28], [0.11, 5.51, 35.78], [2.11, 3.64, 35.24], [0.1, 1.52, 34.78], [2.14, 16.54, 34.33], [2.11, 6.01, 33.81], [0.11, 3.94, 33.28], [2.11, 1.97, 32.82], [0.14, 16.81, 32.28], [0.12, 6.47, 31.84], [2.12, 4.57, 31.42], [0.11, 2.42, 30.93], [2.1, 0.43, 30.42], [2.11, 6.92, 29.89], [0.13, 4.79, 29.43], [2.13, 2.82, 29.05], [0.11, 0.81, 28.54], [0.12, 7.24, 27.89], [2.11, 5.34, 27.63], [0.28, 3.08, 26.87]], "relaxed_positions_A": [[1.98, 4.23, 6.58], [4.0, 5.64, 7.61], [2.0, 3.03, 7.83], [3.96, 2.67, 7.75], [1.97, 4.16, 9.24], [1.96, 1.24, 9.09], [4.01, 2.82, 10.61], [2.06, 0.08, 10.55], [3.94, 5.61, 10.56], [1.96, 1.34, 11.97], [1.97, 4.17, 12.01], [4.01, 5.66, 13.4], [2.05, 2.89, 13.4], [3.94, 2.77, 13.4], [1.97, 4.17, 14.8], [1.96, 1.34, 14.83], [4.01, 2.83, 16.23], [2.04, 0.05, 16.23], [3.95, 5.6, 16.23], [1.96, 1.34, 17.63], [1.97, 4.17, 17.66], [4.01, 5.66, 19.06], [2.05, 2.89, 19.06], [3.94, 2.77, 19.06], [1.98, 4.22, 20.48], [1.97, 1.37, 20.59], [3.99, 2.79, 21.81], [2.01, 16.96, 21.88], [3.97, 5.62, 21.92], [1.94, 1.33, 23.51], [1.94, 4.17, 23.3], [4.0, 5.74, 24.61], [2.01, 2.88, 24.56], [3.86, 2.82, 25.0], [1.73, 4.1, 26.06], [1.99, 9.9, 6.58], [4.01, 11.31, 7.61], [2.02, 8.7, 7.83], [3.98, 8.33, 7.75], [1.99, 9.82, 9.24], [1.97, 6.91, 9.09], [4.02, 8.49, 10.61], [2.07, 5.74, 10.55], [3.96, 11.28, 10.56], [1.98, 7.0, 11.97], [1.98, 9.83, 12.01], [4.03, 11.33, 13.4], [2.06, 8.55, 13.4], [3.96, 8.44, 13.4], [1.98, 9.83, 14.8], [1.98, 7.0, 14.83], [4.02, 8.49, 16.23], [2.05, 5.72, 16.23], [3.96, 11.27, 16.23], [1.98, 7.0, 17.63], [1.98, 9.83, 17.66], [4.03, 11.33, 19.06], [2.06, 8.55, 19.06], [3.96, 8.44, 19.06], [2.01, 9.88, 20.48], [1.98, 7.05, 20.54], [4.02, 8.48, 21.87], [2.0, 5.68, 21.82], [4.01, 11.29, 21.89], [1.99, 7.04, 23.45], [2.01, 9.85, 23.33], [4.04, 11.18, 24.6], [2.06, 8.55, 24.68], [-0.02, 8.46, 24.75], [2.05, 10.07, 26.21], [2.01, 15.56, 6.58], [4.03, 16.97, 7.61], [2.04, 14.36, 7.83], [3.99, 14.0, 7.75], [2.0, 15.49, 9.24], [1.99, 12.57, 9.09], [4.04, 14.15, 10.61], [2.09, 11.41, 10.55], [3.97, 16.94, 10.56], [1.99, 12.67, 11.97], [2.0, 15.5, 12.01], [4.04, 16.99, 13.4], [2.08, 14.22, 13.4], [3.97, 14.1, 13.4], [2.0, 15.5, 14.8], [1.99, 12.67, 14.83], [4.04, 14.16, 16.23], [2.07, 11.38, 16.23], [3.98, 16.93, 16.23], [1.99, 12.67, 17.63], [2.0, 15.5, 17.66], [4.04, 16.99, 19.06], [2.08, 14.22, 19.06], [3.97, 14.1, 19.06], [2.02, 15.55, 20.52], [2.01, 12.72, 20.53], [4.03, 14.12, 21.86], [2.02, 11.32, 21.81], [4.02, 16.94, 22.0], [2.04, 12.66, 23.38], [2.03, 15.48, 23.44], [4.01, 16.89, 24.77], [2.05, 14.05, 24.66], [0.05, 14.05, 24.92], [2.06, 15.04, 26.34], [2.14, 15.21, 38.26], [0.14, 13.43, 37.88], [2.13, 11.5, 37.28], [0.13, 9.59, 36.73], [2.12, 7.43, 36.31], [2.14, 13.99, 35.82], [0.14, 12.12, 35.27], [2.13, 10.0, 34.81], [0.12, 8.03, 34.36], [0.14, 14.49, 33.85], [2.14, 12.42, 33.32], [0.13, 10.45, 32.85], [2.12, 8.36, 32.29], [2.14, 14.92, 31.83], [0.13, 13.02, 31.39], [2.12, 10.91, 30.85], [0.12, 8.94, 30.31], [0.14, 15.36, 29.8], [2.12, 13.42, 29.36], [0.1, 11.37, 28.92], [2.11, 9.16, 28.16], [2.13, 15.95, 27.9], [0.1, 13.89, 27.17], [2.08, 11.75, 27.13], [0.12, 6.72, 38.26], [2.12, 4.93, 37.88], [0.11, 3.0, 37.28], [2.1, 1.09, 36.73], [0.14, 15.93, 36.31], [0.12, 5.5, 35.82], [2.11, 3.62, 35.27], [0.11, 1.5, 34.81], [2.14, 16.52, 34.36], [2.12, 5.99, 33.85], [0.11, 3.92, 33.32], [2.11, 1.95, 32.85], [0.14, 16.81, 32.3], [0.12, 6.45, 31.89], [2.13, 4.55, 31.44], [0.12, 2.39, 30.93], [2.11, 0.41, 30.41], [2.12, 6.92, 29.93], [0.13, 4.79, 29.46], [2.15, 2.83, 29.06], [0.12, 0.81, 28.46], [0.12, 7.25, 27.91], [2.11, 5.37, 27.66], [0.33, 3.08, 26.9]], "largest_force_eV_per_A": 0.059}, "notes_on_the_results": {"warnings": ["BaTiO₃'s bare levels, and so the dipole, are those of its partly filled plane, and may be far from a real surface's. So may the line-up, where the crystals hardly bond.", "The Fermi level has reached r²SCAN's own conduction band, whose carriers hold it back, so the barriers are less sure. The edges are read just behind the relaxed atoms."]}, "run_times": ["structure search with the learned potential PET-MAD and D3 (153 atoms): 399 s on 16 vCPUs (AMD EPYC).", "r²SCAN+rVV10 potentials and edges of a bulk crystal in our DFT code (5 atoms): 8 s on 16 vCPUs (Intel Xeon).", "HSE06 band edges of a bulk crystal in our DFT code (5 atoms): 6 s on 16 vCPUs (AMD EPYC).", "r²SCAN+rVV10 relaxation of a slab in our DFT code, 7 runs (48 to 153 atoms): 53 to 699 s each on 16 vCPUs (Intel Xeon).", "r²SCAN+rVV10 single point of a slab in our DFT code, 7 runs (48 to 153 atoms): 31 to 518 s each on 16 vCPUs (Intel Xeon)."]}